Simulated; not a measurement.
{"capacitor": "A film of polar (Pca2₁) ZrO₂ (001), 8 cation planes thick, at the polar bulk's lattice, between Co-ended CoSi₂(001) electrodes", "model": "It's a periodic stack at 0 K, which starts as one domain with abrupt, coherent interfaces, though the search may move their outermost anions. One slab of the electrode joins the film's top to the next image's bottom, which shorts the capacitor. The cell's area is 26.7 Å², each plane has 2 of the film's cations, and the electrodes are strained onto it. Unless a change is named, the film starts stoichiometric, with each face ending in half of a plane of O, one for each outermost cation. Polarisation is counted from the cubic fluorite's, with every O kept between its two planes of cations.", "method": "Plane-wave PAW DFT in VASP 6.6.1 at 520 eV, with 6 irreducible k-points, Gaussian smearing of 0.15 eV and no spin. For each face the learned potential PET-MAD proposed structures, from a basin-hopping search of the registry and the outermost atoms' places, at one orientation of the electrode. Where it found several low ones, they were ranked by three DFT steps each, in a film of 6 cation planes whose middle was held as in the bulk. The whole stack's atoms and its third cell vector were then relaxed in r²SCAN+rVV10, with PET-MAD proposing the steps. Every other method is a single point on that structure. A barrier is the distance from the Fermi level to the film's band edge, extrapolated to its outermost cations along the straight line of the electrostatic potential at its middle's atoms, whose slope is the field. In a polar (001) fluorite that line is fitted with a tail from each face, which falls to 31% a plane, so its field is the one that the middle would have without the faces' distortions. r²SCAN+rVV10's edges are those of a crystal that repeats the film's middle, on a Γ-centred mesh and without spin–orbit coupling. Each other method's edges are those, moved by its difference from r²SCAN+rVV10 in the bulk. r²SCAN+rVV10, PBEsol, LDA and RPBE, whose gaps are too small, are each self-consistent in the whole stack. The values with HSE06's edges keep r²SCAN+rVV10's potential and Fermi level in the stack. Here HSE06 is also self-consistent in the whole stack, electrode included, on a coarser mesh of 2 irreducible k-points. Its difference from r²SCAN+rVV10 on that mesh is added to r²SCAN+rVV10's values on the usual one. A hybrid isn't reliable in metals, so neither HSE06 value is a reference for the other. As a second code, Quantum ESPRESSO 7.5 repeats PBEsol on the same structure and k-points, with PseudoDojo's norm-conserving pseudopotentials at 84 Ry.", "known_errors": "These ideal interfaces miss our marks against measured ones, which are rough, oxidised and full of defects. Our 52 barriers with HSE06's edges are a mean of 0.6 eV (28%) off, counting three that we couldn't calculate as wholly wrong, and their changes between electrodes 0.47 eV (94%), with 71% of signs right. In GaN the Fermi level always came out too near the valence band, by up to 1.2 eV. In our own tests, HSE06 in the whole stack differed from its edges alone by a mean of 0.15 eV, and by up to 0.7 (25%). An electrode twice as thick moved two stacks' barriers by up to 0.07 eV (3%), and Quantum ESPRESSO matched VASP's PBEsol barriers to a mean of 0.01 eV (under 1%). Faces of nearly the same energy can have very different barriers, and the search can miss a lower one. Between HfO₂, Hf₀.₅Zr₀.₅O₂ and ZrO₂ on one electrode, beyond the usual shift between those films, 30% of the barriers differed by over 0.25 eV (14% of their mean), and the worst by 2.5 eV, which can reverse the change on switching. So such a difference may come from the face that was found, and not from the film or electrode.", "numerical_checks": "The relaxation took 5 DFT points, and left a largest force of 0.021 eV/Å. With the faces' tails fitted, r²SCAN+rVV10's voltage across the film, as the top's barrier less the bottom's, is 1.52 V, where a plain line gives 1.12. A single point with spin ended with no moment over 0.05 µB. A finer k-mesh moves PBEsol's barriers by up to 0.004 eV (0.1% of its gap), and the voltage across the film from 1.411 to 1.404 V (by 0%).", "doubts": ["Some of these results are doubtful; see the notes after them."], "the_film's_bulk": {"lattice": "stress-free", "atoms_in_its_cell": 12, "that_cell's_r²SCAN+rVV10_edges_A": [5.269, 5.059, 5.081], "angles_deg": [90.0, 90.0, 90.0], "gaps_eV": {"r²SCAN+rVV10": 4.39, "PBEsol": 3.83, "LDA": 3.79, "RPBE": 3.93, "TASK": 5.1, "HSE06": 5.53}, "the_polar_phase's_r²SCAN+rVV10_polarisation_across_the_film_uC_per_cm2": 54.3, "its_PBEsol_optical_permittivity": 5.43}, "the_electrodes": {"crystal": "fluorite-type CoSi₂", "face": "Co-ended CoSi₂(001)", "r²SCAN+rVV10_bulk_a_b_c_A": [5.307, 5.307, 5.307], "principal_strains_to_fit_the_film_percent": [-0.7, -4.7], "atomic_planes": 7, "atoms_in_its_first_plane": {"Co": 2}}, "outcome_polarised_upwards": "It stays polar, with 129% of the bulk's polarisation across its middle.", "barriers_at_the_bottom_and_top_eV": {"HSE06's edges on r²SCAN+rVV10's line-up": {"for_electrons": [1.71, 3.23], "for_holes": [3.86, 2.33]}, "r²SCAN+rVV10": {"for_electrons": [1.3, 2.82], "for_holes": [3.13, 1.61]}, "PBEsol": {"for_electrons": [1.11, 2.52], "for_holes": [2.75, 1.34]}, "LDA": {"for_electrons": [1.08, 2.49], "for_holes": [2.74, 1.33]}, "RPBE": {"for_electrons": [1.13, 2.57], "for_holes": [2.84, 1.39]}, "HSE06 in the whole stack": {"for_electrons": [1.69, 3.38], "for_holes": [3.88, 2.19]}, "PBEsol in Quantum ESPRESSO": {"for_electrons": [1.1, 2.53], "for_holes": [2.77, 1.34]}}, "upward_field_in_the_film_MV_per_cm": {"r²SCAN+rVV10": 8.7, "PBEsol": 8.1, "LDA": 8.1, "RPBE": 8.3, "HSE06 in the whole stack": 9.7, "PBEsol in Quantum ESPRESSO": 8.2}, "barriers_on_the_coarser_mesh_eV": {"r²SCAN+rVV10": {"for_electrons": [1.39, 3.04], "for_holes": [3.04, 1.39]}, "HSE06": {"for_electrons": [1.78, 3.6], "for_holes": [3.79, 1.97]}}, "notes_on_the_results": {"doubts": ["The coarser k-mesh moves r²SCAN+rVV10's barriers by up to 0.22 eV (5% of its gap), so HSE06's difference from it there may not carry over to the usual one."]}, "run_times": ["search for an interface's structure with the learned potential PET-MAD, 2 runs (44 atoms): 304 to 406 s each on 32 vCPUs (AMD EPYC).", "first relaxation of a capacitor with the learned potential PET-MAD, 5 runs (56 to 68 atoms): 10 to 12 s each on 8 vCPUs (AMD EPYC).", "PBEsol single points of a capacitor, and of a crystal that repeats its film's middle, in Quantum ESPRESSO (68 atoms): 1,024 s on 32 vCPUs (AMD EPYC)."]}